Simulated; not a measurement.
{"formula": "Th6IrCl15", "space_group": "Im-3m", "property": "Bader charges", "method": {"name": "r²SCAN+rVV10, with Bader's analysis of the density", "program": "our DFT code", "known_error": "In our tests on over 100 crystals, our DFT code's and VASP's mean charges of an element differed by 0.01 e in the median, and by about 0.3 e at most, in perchlorates, where our DFT code's match a calculation with all the electrons."}, "notes": ["A Bader charge is not an oxidation state: in a salt it's usually smaller, and in an alloy it also counts how the atoms share the space.", "Our own script averages the atoms' charges, and gives any maximum of the density on a bond between two like atoms of a non-metal or metalloid to those atoms.", "The values leave out spin–orbit coupling."], "caution": "The crystal's structure or ground state is in some doubt; see the notes after the results.", "values": {"mean_charges_e": {"Th": 2.27, "Ir": -2.96, "Cl": -0.71}, "mean_basin_volumes_Å3": {"Th": 22.0, "Ir": 32.5, "Cl": 35.1}}, "structure": {"cell": {"a": 11.226}, "sites": [["Th", "12e", 0.2494, 0, 0], ["Ir", "2a", 0, 0, 0], ["Cl", "6b", 0, 0.5, 0.5], ["Cl", "24h", 0, 0.2496, 0.2496]], "relaxed_in": "r²SCAN+rVV10", "starting_structure": "a guess, made by putting other elements into another crystal's structure, and relaxing or resizing it with learned potentials"}, "ground_state": {"method": "r²SCAN+rVV10", "program": "our DFT code", "energy_above_hull_meV_per_atom": 6, "magnetic_order": "none"}, "notes_on_the_results": {"notes": ["The basins leave out 2% of the cell, where the density is under 0.001 electrons per bohr³.", "The remaining notes are on the crystal's structure and ground state.", "In our tests on compounds of Rh, Ir, Pd, Pt or Au with oxygen or a halogen, so narrow a gap in r²SCAN+rVV10 was typically 45 to 65% narrower than HSE06's, which may itself be too wide."]}, "run_times": {"this_property": ["Our DFT code, r²SCAN+rVV10 single point with Bader charges (22 atoms, 4×4×4 k-mesh): 68 s on 4 vCPUs (Intel Xeon)."]}}